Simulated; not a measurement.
{"film": "amorphous In–Ga–Zn oxide (In:Ga:Zn = 3:1:1)", "defect": "an added N₂ molecule", "series": "N₂ molecules in amorphous In–Ga–Zn oxide (In:Ga:Zn = 3:1:1), from site to site", "method": "Plane-wave PAW DFT in our DFT code, at the one k-point (¼, ¼, ¼) and at the film's own fixed lattice. r²SCAN found the structures, with the middle of a smooth cutoff at 330 eV in the searches and then at 540 eV. HSE06, DD-PBE0 and HISS are single points at those structures, at 510 eV. DD-PBE0 has 1/ε∞ = 0.26 of exact exchange, by the film's calculated ε∞, and HISS is a double range-separated hybrid. An even number of electrons was relaxed without spin, and then tested for a lower magnetic state in r²SCAN, but not in the hybrids. \"HSE06, relaxed\" is no single point, but has each structure converged again in HSE06. At each charge DFT relaxed starting structures about the site. Where a first round of those gave a form of the wanted sort, with an even number of electrons, a learned potential proposed more. The lowest form of that sort was taken, which needn't be the lowest in the cell. Where hops were searched, it then settled, step by step, into any lower minimum that it reaches with its charge kept, either over less than 0.2 eV or, if that minimum is no hop away, by a way no higher than its lowest hop. The film wasn't annealed about it. Only whole, neutral N₂ was searched. The first starts lay within about 3.5 Å of the chosen O, and were followed wherever they relaxed to. No dispersion correction was added, which would lower a molecule's energy in the film. Its turning and rattling are treated as harmonic vibrations, which is crude in a wide void. A hop moves the defect by over 1.5 Å, or changes which anions are bonded to each other. It keeps its charge all the way, and in r²SCAN has a barrier back of at least 0.15 eV. Ways on which the charge leaves for a band weren't aimed at, and don't count. A hop may only cross the void that it's in, and leaving that can take several times as much, so the lowest doesn't show how mobile it is. It starts beside its cell's widest void, so the barriers to leaving that are probably higher than those between narrower places. A hop's barrier is r²SCAN's highest saddle over the start, with no zero-point energy or correction for images. Where it has several, those within 0.1 eV of that one were tested too, and some lower ones, as where its prefactor is large. Its rate adds the waiting time over any of them that lengthens the wait by a quarter or more in some method. An untested one may still be the slowest. A rate is along that one way, and counts no time in any minimum but the start. A hop's end may fall further. A single hop may be undone, so these aren't the activation energies of diffusion. Climbing-image nudged elastic bands (NEBs) ran towards the likeliest neighbouring minima. A saddle was sought at each hump, and any that converged was relaxed down both sides, until saddles, or NEBs with no hump, joined the two ends, or a few rounds had run. The lowest hops found are given, with each sort of end in turn. Rates are from harmonic transition-state theory with quantum modes and no thermal expansion, times Skodje and Truhlar's tunnelling factor for a parabolic barrier. A prefactor is one saddle's rate divided by exp(−barrier/kT), so it includes the zero-point energy, which the barrier leaves out. Every method's rate has r²SCAN's prefactor, in which any other mode within 15 cm⁻¹ of zero counts as 15. The modes are the whole cell's, at the lower cutoff. Structures and charges are r²SCAN's. A way that was still unjoined after a few rounds of NEBs was dropped, unless those put it under every joined hop, in which case more were run. In, Ga and Zn count as bonded to O, F or N within 2.65, 2.35 and 2.5 Å, and to Cl within 0.35 more. Two anions are bonded within 2.1 Å, or 2.3 with Cl. A metal's count of O leaves out an added O₂. Its bond to O is broken or made if it passes that length by 0.15 Å on both sides.", "film's_making": "The film is modelled by 8 cubic, periodic and stoichiometric cells of 168 atoms, with no surface and no hydrogen of their own. A learned potential cooled each from a melt, at 10 K/ps from 1,900 to 700 K, at no pressure. r²SCAN relaxed the cells to zero pressure, though a cube keeps a shear stress of about 1 GPa, and aged them: it put a vacancy (neutral, and +2) or a proton at each O, or a hydride beside each metal atom, relaxed, undid that and relaxed again, and kept any form that was over 0.04 eV lower with no O–O or metal–metal bond. A wider search can still find lower ones. A sputtered or ALD film isn't made so, and its structure may differ.", "known_errors": "At 14 sites of seven such defects in two compositions, r²SCAN's search was repeated with about twice the starts and paths. Two, of F and Cl in an O's place, found lower starts and hadn't ended. Of the others' 14 lowest barriers, eight stayed within 0.05 eV, and six fell, by 3 to 23%, so a lower hop is often missed. Converged again in cells four times as large, in r²SCAN at the lower cutoff, 13 barriers moved by 0.06 eV (root mean square; 4% of their mean), and one of them by about 20%. Another, which moves 26 atoms, didn't converge there. At the same structures, 94 r²SCAN barriers, none of them O₂'s, differed in VASP by 0.05 eV (root mean square; 4% of their mean), and the oxide ion's by 9%. Against the RPA at the same structures, 131 barriers of F, Cl, N₂ and the oxide ion differed by 8% in r²SCAN, 4% in HSE06, 5% in DD-PBE0 and 14% in HISS (root mean squares, over their mean of 1.3 eV). These defects' prefactors weren't tested, and nor was the harmonic approximation.", "lab_check": "We know of no measured barrier or rate that is surely this defect's, so these values are unchecked.", "cell": {"atoms": "In42 Ga14 Zn14 O98", "side_Å": 12.97, "film's_density_g/cm³": 6.27}, "site": "cell 8, site 92, an O that was chosen beside its cell's widest void", "charges": [{"charge": "0", "start": {"it_is": "an N₂ molecule", "bonds": ["N–N at 1.096 Å"], "its_anions": [{"atom": "N", "its_metals_(and_how_many_O_each_has)": "Zn at 2.47 Å (4 O)", "Bader_charge_e": -0.09}, {"atom": "N", "its_metals_(and_how_many_O_each_has)": "none", "Bader_charge_e": -0.03}]}, "search": "12 relaxations at neighbouring places, 8 NEBs and 5 saddles, some of which may be the same", "hops": [{"hop": "from an N₂ molecule to N₂O", "its_move_Å": 0.88, "saddles_on_the_way": 2, "film's_change": {"furthest_move": "O by 2.98 Å", "move_over_0.5_Å": "1 O and 2 N", "bonds_broken": "3 In–O and 1 Ga–O", "bonds_made": "1 In–O and 1 Zn–O"}, "saddle": {"its_unstable_mode_moves_most": "O", "bonds": ["O–N at 1.387 Å", "N–N at 1.217 Å"], "its_anions": [{"atom": "O", "its_metals_(and_how_many_O_each_has)": "In at 2.32 Å (5 O), In at 2.38 Å (6 O)", "Bader_charge_e": -0.81}, {"atom": "N", "its_metals_(and_how_many_O_each_has)": "In at 2.39 Å (5 O), In at 2.44 Å (4 O)", "Bader_charge_e": -0.6}, {"atom": "N", "its_metals_(and_how_many_O_each_has)": "none", "Bader_charge_e": 0.04}], "moving_O's_metals": "In at 2.32 Å (5 O), In at 2.38 Å (6 O)", "atoms_within_3.5_Å_of_the_moving_O_xyz": "O 0.00 0.00 0.00; N -0.85 -0.28 1.06; N -1.84 -0.93 0.76; In -1.11 -1.43 -1.46; In 2.09 -1.10 -0.33; O -1.10 2.33 0.16; O 0.55 -2.52 -0.75; In 1.19 1.01 2.26; O 1.95 -0.87 1.74; O 1.92 0.18 -2.02; O -1.25 0.59 -2.47; Ga -2.09 1.60 -1.12; Ga 0.55 1.18 -2.66"}, "end": {"it_is": "N₂O", "bonds": ["O–N at 1.289 Å", "N–N at 1.259 Å"], "its_anions": [{"atom": "O", "its_metals_(and_how_many_O_each_has)": "In at 2.27 Å (6 O)", "Bader_charge_e": -0.72}, {"atom": "N", "its_metals_(and_how_many_O_each_has)": "In at 2.17 Å (4 O), In at 2.21 Å (4 O)", "Bader_charge_e": -0.72}, {"atom": "N", "its_metals_(and_how_many_O_each_has)": "none", "Bader_charge_e": 0.15}]}, "end_over_the_start_eV": {"r²SCAN": 2.04, "HSE06": 1.99, "DD-PBE0": 2.02, "HISS": 2.2, "HSE06, relaxed": 2.0}, "barrier_eV": {"r²SCAN": 2.55, "HSE06": 2.63, "DD-PBE0": 2.66, "HISS": 2.93}, "barrier's_range_across_methods": {"eV": 0.38, "percent_of_their_mean": 14}, "notes": ["At the saddle, a run in relaxed HSE06 failed.", "It has no rates, as the start or the saddle has another imaginary mode, or the saddle none."]}], "barriers_of_the_other_hops_that_were_found,_in_r²SCAN_at_the_lower_cutoff_eV": [2.91, 3.06]}], "note_on_the_runs": "A run of rough relaxations has up to four, with the time of all and the steps of the longest.", "run_times": ["rough r²SCAN relaxations of a search, in our DFT code, 3 runs (170 atoms): 589 to 1,351 s each on 4 vCPUs (AMD EPYC, Intel Xeon).", "rough r²SCAN bands, with their saddles and descents, in our DFT code, 8 runs (170 atoms): 1,067 to 3,646 s each on 4 vCPUs (AMD EPYC, Intel Xeon).", "r²SCAN saddle search and single point, in our DFT code (170 atoms): 1,235 s on 8 vCPUs (Intel Xeon).", "single points in HSE06, DD-PBE0, HISS, with the search for lower states, in our DFT code, 2 runs (170 atoms): 641 to 1,950 s each on 16 vCPUs (AMD EPYC, Intel Xeon).", "r²SCAN relaxation and single point, in our DFT code (170 atoms): 625 s on 8 vCPUs (Intel Xeon).", "HSE06 relaxation and single point, in our DFT code (170 atoms): 515 s on 16 vCPUs (AMD EPYC).", "the whole cell's rough r²SCAN force constants, by finite differences, in our DFT code, 2 runs (170 atoms): 201 to 209 s each on one H100."]}